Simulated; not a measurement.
{"series": "Adsorption of the radicals CH3, NH2, OH and F on bare NiO(100)", "what_changes": "the element", "about": "These values are gathered from the members' own records, and the series may have further members that aren't given here. A pair of members is compared in the methods that have both. The methods disagree on it if two put it in opposite orders, each by more than any stated margin, and it's otherwise too close to tell if one is within that margin. Signs are counted likewise. A percentage is null where the mean size is within the margin. Agreement between methods doesn't show that they're right.", "quantities": [{"quantity": "adsorption energy, in eV", "methods_and_checks": ["Plane-wave PAW DFT, with one adsorbate in a periodic slab's cell. A learned potential proposed the poses, r²SCAN+rVV10 relaxed the best, and the other functionals took its lowest structure, which they relaxed again on metals and left as it was elsewhere, so another form may be lower in them. Each value is for the lowest structure found in which the adsorbate stays whole, counted from the clean slab and the free adsorbate, and is negative for binding. A member that reacted in every start, or in effect in its lowest structure, is missing. Reactions weren't searched for and no barrier was calculated, so a member with no remark on a lower product may be only metastable too. Members can also differ in their cell, as each one's coverage shows, and unlike surfaces in their slab's thickness and in how fully they're ended."], "members": [{"member": "NH2", "note": "0.7 per nm²; N bonded to the surface's Ni at 1.85 Å; its class is unchecked against measurements", "r²SCAN+rVV10": -1.42, "rev-vdW-DF2": -1.84, "RPBE-D3": -1.63, "HSE06-D3": -0.95}, {"member": "OH", "note": "0.7 per nm²; O bonded to the surface's Ni at 1.82 Å; its class is unchecked against measurements; its own record has a doubt", "r²SCAN+rVV10": -1.9, "rev-vdW-DF2": -2.49, "RPBE-D3": -2.23, "HSE06-D3": -1.12}, {"member": "F", "note": "0.7 per nm²; F bonded to the surface's Ni at 1.81 Å; on a denser k-mesh than usual; this state may have a partly filled band, so its energy may depend more than usual on the coverage; its class is unchecked against measurements; its own record has a doubt", "r²SCAN+rVV10": -2.93, "rev-vdW-DF2": -3.57, "RPBE-D3": -3.26}], "agreement": {"margin": 0.05, "all methods": {"on_each_member's_sign": {"agree": 3, "disagree": 0}, "on_each_pair's_order": {"agree": 3, "disagree": 0}}, "rev-vdW-DF2 against r²SCAN+rVV10": {"on_each_member's_sign": {"agree": 3, "disagree": 0}, "on_each_pair's_order": {"agree": 3, "disagree": 0}, "mean_difference": -0.55, "mean_absolute_difference_as_percent_of_the_mean_size": 26.4, "mean_absolute_difference_in_changes_between_members_as_percent_of_their_mean_size": 14.6}, "RPBE-D3 against r²SCAN+rVV10": {"on_each_member's_sign": {"agree": 3, "disagree": 0}, "on_each_pair's_order": {"agree": 3, "disagree": 0}, "mean_difference": -0.29, "mean_absolute_difference_as_percent_of_the_mean_size": 13.9, "mean_absolute_difference_in_changes_between_members_as_percent_of_their_mean_size": 7.9}, "HSE06-D3 against r²SCAN+rVV10": {"on_each_member's_sign": {"agree": 2, "disagree": 0}, "on_each_pair's_order": {"agree": 1, "disagree": 0}, "mean_difference": 0.625, "mean_absolute_difference_as_percent_of_the_mean_size": 37.7, "mean_absolute_difference_in_changes_between_members_as_percent_of_their_mean_size": 64.6}}}]}